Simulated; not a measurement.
{"series": "Selective deposition: Si₂Cl₆ [hexachlorodisilane] on a layer of each inhibitor on bare W(110)", "what_changes": "the inhibitor", "about": "These values are gathered from the members' own records, and the series may have further members that aren't given here. A pair of members is compared in the methods that have both. The methods disagree on it if two put it in opposite orders, each by more than any stated margin, and it's otherwise too close to tell if one is within that margin. Signs are counted likewise. A percentage is null where the mean size is within the margin. Agreement between methods doesn't show that they're right.", "quantities": [{"quantity": "the whole precursor's adsorption energy on the full layer, in eV", "methods_and_checks": ["Plane-wave PAW DFT on slabs in the DFT code. Learned potentials proposed the structures, r²SCAN+rVV10 converged them, and any other method is a single point on those. Energies have no zero-point terms. Each member has the fastest of its searched reactions, by transition-state theory at 250 °C and 10 Pa, so the sort can change along the series. A product can fall back until its by-product leaves, or until a further step uses it up, which is assumed to take a second. An H atom that splits off an arriving molecule on a metal is assumed not to return. The layer is one packing in a small periodic cell, on an ideal slab, and a missing molecule repeats in every cell. A real layer has a range of gaps, and boundaries and dirt, and can spread aside to make room. A co-reactant can also change it, as by hydrolysing a silane's remaining ligands. So these numbers don't say whether a real film grows. No barrier in a layer has been checked against a measurement. Forty cases on layers were searched again, from another seed and with twice the effort. In r²SCAN+rVV10, 76 bound states moved by 0.06 eV on average (5% of the binding), and three were lower by 0.2 to 0.9 eV. 126 reactions' tops moved by 0.15 eV (13% of their mean distance from the gas's level): 12 were lower by 0.2 to 1.3 eV, and 14 higher by 0.2 to 1.0. So the fastest rate at 250 °C moved over a hundredfold on 17 of 75 faces. Both searches share their potentials and their rules for sites, and can miss the same path. These are calculated steps on ideal slabs, and no forecast of whether or where a film grows, even where the methods agree. A rule that we built on such steps called 22 of 50 published cases of selective deposition rightly (44%), where always saying “no selectivity” gets 25."], "members": [{"member": "BuSH [butanethiol]", "r²SCAN+rVV10": -0.33, "rev-vdW-DF2": -0.3, "optB88-vdW": -0.49}, {"member": "aniline", "r²SCAN+rVV10": -0.69, "rev-vdW-DF2": -0.62, "optB88-vdW": -0.84}]}, {"quantity": "the energy of the fastest reaction's top on the full layer, from the reactants, in eV", "methods_and_checks": ["Plane-wave PAW DFT on slabs in the DFT code. Learned potentials proposed the structures, r²SCAN+rVV10 converged them, and any other method is a single point on those. Energies have no zero-point terms. Each member has the fastest of its searched reactions, by transition-state theory at 250 °C and 10 Pa, so the sort can change along the series. A product can fall back until its by-product leaves, or until a further step uses it up, which is assumed to take a second. An H atom that splits off an arriving molecule on a metal is assumed not to return. The layer is one packing in a small periodic cell, on an ideal slab, and a missing molecule repeats in every cell. A real layer has a range of gaps, and boundaries and dirt, and can spread aside to make room. A co-reactant can also change it, as by hydrolysing a silane's remaining ligands. So these numbers don't say whether a real film grows. No barrier in a layer has been checked against a measurement. Forty cases on layers were searched again, from another seed and with twice the effort. In r²SCAN+rVV10, 76 bound states moved by 0.06 eV on average (5% of the binding), and three were lower by 0.2 to 0.9 eV. 126 reactions' tops moved by 0.15 eV (13% of their mean distance from the gas's level): 12 were lower by 0.2 to 1.3 eV, and 14 higher by 0.2 to 1.0. So the fastest rate at 250 °C moved over a hundredfold on 17 of 75 faces. Both searches share their potentials and their rules for sites, and can miss the same path. These are calculated steps on ideal slabs, and no forecast of whether or where a film grows, even where the methods agree. A rule that we built on such steps called 22 of 50 published cases of selective deposition rightly (44%), where always saying “no selectivity” gets 25."], "members": [{"member": "BuSH [butanethiol]", "note": "Si₂Cl₆ → Si(SiCl₃)Cl₂* + Cl*. Its top is a constrained structure, and no saddle. Somewhere on its path inhibitors have moved across the face, with no barrier calculated for that.", "r²SCAN+rVV10": 2.61, "rev-vdW-DF2": 2.85, "optB88-vdW": 2.78}, {"member": "aniline", "note": "Si₂Cl₆ → Si(SiCl₃)Cl₂* + Cl*. Its top is a constrained structure, and no saddle.", "r²SCAN+rVV10": -0.04, "rev-vdW-DF2": 0.2, "optB88-vdW": 0.16}]}, {"quantity": "the whole precursor's adsorption energy on the layer with one molecule missing, in eV", "methods_and_checks": ["Plane-wave PAW DFT on slabs in the DFT code. Learned potentials proposed the structures, r²SCAN+rVV10 converged them, and any other method is a single point on those. Energies have no zero-point terms. Each member has the fastest of its searched reactions, by transition-state theory at 250 °C and 10 Pa, so the sort can change along the series. A product can fall back until its by-product leaves, or until a further step uses it up, which is assumed to take a second. An H atom that splits off an arriving molecule on a metal is assumed not to return. The layer is one packing in a small periodic cell, on an ideal slab, and a missing molecule repeats in every cell. A real layer has a range of gaps, and boundaries and dirt, and can spread aside to make room. A co-reactant can also change it, as by hydrolysing a silane's remaining ligands. So these numbers don't say whether a real film grows. No barrier in a layer has been checked against a measurement. Forty cases on layers were searched again, from another seed and with twice the effort. In r²SCAN+rVV10, 76 bound states moved by 0.06 eV on average (5% of the binding), and three were lower by 0.2 to 0.9 eV. 126 reactions' tops moved by 0.15 eV (13% of their mean distance from the gas's level): 12 were lower by 0.2 to 1.3 eV, and 14 higher by 0.2 to 1.0. So the fastest rate at 250 °C moved over a hundredfold on 17 of 75 faces. Both searches share their potentials and their rules for sites, and can miss the same path. These are calculated steps on ideal slabs, and no forecast of whether or where a film grows, even where the methods agree. A rule that we built on such steps called 22 of 50 published cases of selective deposition rightly (44%), where always saying “no selectivity” gets 25."], "members": [{"member": "BuSH [butanethiol]", "r²SCAN+rVV10": -0.56, "rev-vdW-DF2": -0.46, "optB88-vdW": -0.74}, {"member": "aniline", "r²SCAN+rVV10": -0.81, "rev-vdW-DF2": -0.7, "optB88-vdW": -0.91}]}, {"quantity": "the energy of the fastest reaction's top on the layer with one molecule missing, from the reactants, in eV", "methods_and_checks": ["Plane-wave PAW DFT on slabs in the DFT code. Learned potentials proposed the structures, r²SCAN+rVV10 converged them, and any other method is a single point on those. Energies have no zero-point terms. Each member has the fastest of its searched reactions, by transition-state theory at 250 °C and 10 Pa, so the sort can change along the series. A product can fall back until its by-product leaves, or until a further step uses it up, which is assumed to take a second. An H atom that splits off an arriving molecule on a metal is assumed not to return. The layer is one packing in a small periodic cell, on an ideal slab, and a missing molecule repeats in every cell. A real layer has a range of gaps, and boundaries and dirt, and can spread aside to make room. A co-reactant can also change it, as by hydrolysing a silane's remaining ligands. So these numbers don't say whether a real film grows. No barrier in a layer has been checked against a measurement. Forty cases on layers were searched again, from another seed and with twice the effort. In r²SCAN+rVV10, 76 bound states moved by 0.06 eV on average (5% of the binding), and three were lower by 0.2 to 0.9 eV. 126 reactions' tops moved by 0.15 eV (13% of their mean distance from the gas's level): 12 were lower by 0.2 to 1.3 eV, and 14 higher by 0.2 to 1.0. So the fastest rate at 250 °C moved over a hundredfold on 17 of 75 faces. Both searches share their potentials and their rules for sites, and can miss the same path. These are calculated steps on ideal slabs, and no forecast of whether or where a film grows, even where the methods agree. A rule that we built on such steps called 22 of 50 published cases of selective deposition rightly (44%), where always saying “no selectivity” gets 25."], "members": [{"member": "BuSH [butanethiol]", "note": "Si₂Cl₆ → Si(SiCl₃)Cl₂* + Cl*, where the product has changes beyond this equation (1 more Cl parted from the Si). Its top is a constrained structure, and no saddle. Somewhere on its path other bonds changed too, or an inhibitor was pushed up.", "r²SCAN+rVV10": 0.42, "rev-vdW-DF2": 0.58, "optB88-vdW": 0.56}, {"member": "aniline", "note": "Si₂Cl₆ → its products* (Si–Cl parted). It's taken to have no barrier, which DFT didn't test."}]}]}